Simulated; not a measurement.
{"series": "Thermal ALD on PtSi(011) with Si2Cl6 and then H2", "what_changes": "the metal's precursor", "about": "These values are gathered from the members' own records, and the series may have further members that aren't given here. A pair of members is compared in the methods that have both. The methods disagree on it if two put it in opposite orders, each by more than any stated margin, and it's otherwise too close to tell if one is within that margin. Signs are counted likewise. A percentage is null where the mean size is within the margin. Agreement between methods doesn't show that they're right.", "quantities": [{"quantity": "the lowest temperature at which the film grows, limited or not, in K", "methods_and_checks": ["Our own mean-field simulations of thermal ALD on one face of the film, every 25 °C from 50 to 650 °C, with rate constants from plane-wave DFT: rev-vdW-DF2's structures and vibrations, and each functional's single points. Doses are 10 Pa of the precursor for 2 s and 100 Pa of each co-reactant for 10 s. optB88-vdW is close kin to rev-vdW-DF2, and RPBE has no dispersion, which can give a molecule a false barrier to landing. The model has only the film's own surface and buries free carbon only where a quantity says so, so it can miss the decomposition that ends a real window. It assumes that by-products never return, so that an uphill cycle can run, that a dose of Si or B limits itself, and that just one layer of a compound film can react in a cycle, and mixes freely. It also assumes that H and a co-reactant's own species don't crowd the precursor's, though in DFT's layers they do. Many windows rest on that, so a note gives rev-vdW-DF2's value with shared crowding where it differs. Each cycle has its own list of steps, whose choice can change a carbon-bearing precursor's growth hundreds of times, and decide whether there is any. A full layer can jam, since a step's products need their whole size in it, which can give a false lack of growth. Growth can be very sensitive to those sizes: making one residue 7% smaller cut one cycle's a hundredfold, and giving fragments that differ only in H their own sizes, in place of one, moved some onsets by over 200 K, in several functionals alike. Growth counts as the film's where it's near its composition, the precursor doesn't go on depositing with its residues, and no one foreign solid stays favoured, with over one atom a nm² of its foreign elements on the face, through all the doses (in unlimited growth, the precursor's) of the last cycle, or of most of the last ones where they swing. One usually is after some dose, so a real film may be impure. Growth doesn't count as self-limited where a longer dose of the precursor, or of a co-reactant with Al or Zn, was found to raise the deposit steeply, to several layers. All four functionals put every checked deposition from a halide, a carbonyl or RuO4 too far uphill, by about half of its enthalpy's mean size, so a lack of growth, or etching, may be false even where they agree. This model missed our pass mark against published processes (70% of each outcome right, and temperatures within 50 K, better than guessing their median and 75% in order). So did an earlier version, whose cases guided its changes. It ran at its own doses, on flat faces, and is fitted to no case, but wasn't built blind to any. Growth counted, self-limited or not, at any temperature that the paper tried, unless one foreign solid stayed favoured. The figures are rev-vdW-DF2's. Its new cases are too few for a pass. Of 6 processes that grew the metal, it grew it in 3, but all of those are just old cases with one more dose. In 6 that grew an oxide or a nitride, it grew no metal, but nothing else either. For 7 precursors, its temperatures of decomposition were a mean 219 K from the published ones (42% of the absolute temperature; +162 K with its sign), or 120 K (23%; +40 K) if their carbon can become graphite, against 85 K for guessing their median. Many of the published ones are only upper bounds, and one is disputed. On the old cases, which are no test of the changes, it grew the metal in 19 of the 24 that did (RPBE in 4, and rev-vdW-DF2 in 2 if every adsorbate crowds every other), and wrongly in 3 of the 11 that didn't. It was off by 78 K (16%; +58 K) in 18 lowest reported temperatures of growth, against 47 K for guessing, and by 267 K (50%; +255 K) in 8 of decomposition, or 126 K (24%; +37 K) with graphite, against 86 K. Temperatures outside 50 to 650 °C count as those ends, and without graphite 9 of the 15 precursors didn't decompose below 650 °C. Most of the processes that grew the metal burn the ligands of Ru, Rh or Ir, and none confirms the model's growth from a chloride, or of a silicide or an aluminide. The model also missed our pass mark on published processes for Co, Cu, Ni, Pt, W and four nitrides, with no silicide or aluminide among them. They were listed beforehand, but the model was then changed after runs on closely related cycles, and a few weren't calculated. In rev-vdW-DF2 it grew the metal in 13 of 15 that did (7 if every adsorbate crowds every other, and 4 in RPBE), though two of those were only a Cu precursor's own decomposition. The count stayed at 13 until more of nitrogen's steps were added, which made it 14, but that came after these results had been seen, so the gain is no test. It grew the metal in just 2 of 12 more that had been set aside as poorer tests. It grew a conducting nitride in 2 of 10 that did, and only from 450 °C. Of 28 that gave an oxide, another nitride or nothing, it wrongly grew the conductor in 11 (4 with that crowding), and nothing in 14. With O₂ or O₃ as the only co-reactant, all 12 processes of Co, Cu, Ni and W really gave oxides, but it gave the metal in 7. It was off by a mean 122 K (23% of the absolute temperature; +89 K with its sign) in 11 lowest reported temperatures of growth, most of all on the nitrides, against 79 K for guessing their median. In 11 temperatures of decomposition, many only bounds and none on Cu or Ni, it was off by 264 K (51%; +264 K), or 135 K (26%; +84 K) with graphite, against 66 K. Those figures count as 650 °C the 2 that didn't grow below that, and the 7 that didn't decompose (1 with graphite)."], "members": [{"member": "Pt(CH2CHCH2)2", "note": "None up to 923 K in rev-vdW-DF2, r²SCAN+rVV10, optB88-vdW and RPBE. Any metal from the precursor by itself grows at this compound face's rates, though it would soon cover the face, so such growth may be false. The precursor's carbon has no sink in the model's main runs, so any that stays shuts the face, and limits the growth by assumption. A lack of deposition by the precursor alone, or a window's upper end, is therefore no sign that it's stable. In the other limit, if its carbon can also become graphite with no barrier, which may be too easy, the precursor alone first goes on depositing at 450 °C in rev-vdW-DF2. Only bare C atoms and chains become graphite, so any other fragments can jam the face, and delay that by over 100 K. At 175 °C in rev-vdW-DF2; 225 °C in r²SCAN+rVV10, where no growth is given, Pt starts to deposit within 200 more cycles, though perhaps not as the pure film. A functional was run so long at one temperature at most, so growth may start late at others too. Near or below the simulated amounts of Pt*, DFT's layers rebuild the face or react, so their saturation is unsure, and a real face may go on reacting."}, {"member": "Pt(CH3)2(CO)2", "note": "None up to 923 K in rev-vdW-DF2, r²SCAN+rVV10, optB88-vdW and RPBE. Any metal from the precursor by itself grows at this compound face's rates, though it would soon cover the face, so such growth may be false. The precursor's carbon has no sink in the model's main runs, so any that stays shuts the face, and limits the growth by assumption. A lack of deposition by the precursor alone, or a window's upper end, is therefore no sign that it's stable. In the other limit, if its carbon can also become graphite with no barrier, which may be too easy, the precursor alone first goes on depositing at 275 °C in rev-vdW-DF2. Only bare C atoms and chains become graphite, so any other fragments can jam the face, and delay that by over 100 K. Near or below the simulated amounts of Pt*, DFT's layers rebuild the face or react, so their saturation is unsure, and a real face may go on reacting."}, {"member": "Pt(CH3)2(cod)", "note": "None up to 923 K in r²SCAN+rVV10, optB88-vdW and RPBE. With shared crowding, none. How much of it would form wasn't calculated. At 600 to 650 °C in rev-vdW-DF2 the deposit's ratio of Si to Pt is over an eighth off 1, so some or all of it is another silicide or the metal, though it counts as PtSi. Any metal from the precursor by itself grows at this compound face's rates, though it would soon cover the face, so such growth may be false. The precursor's carbon has no sink in the model's main runs, so any that stays shuts the face, and limits the growth by assumption. A lack of deposition by the precursor alone, or a window's upper end, is therefore no sign that it's stable. In the other limit, if its carbon can also become graphite with no barrier, which may be too easy, the precursor alone first goes on depositing at 550 °C in rev-vdW-DF2. Only bare C atoms and chains become graphite, so any other fragments can jam the face, and delay that by over 100 K. ", "rev-vdW-DF2": 873.0}, {"member": "Pt(CH3)3Cp", "note": "None up to 923 K in rev-vdW-DF2, r²SCAN+rVV10, optB88-vdW and RPBE. With shared crowding, 723 K. The precursor's carbon has no sink in the model's main runs, so any that stays shuts the face, and limits the growth by assumption. A lack of deposition by the precursor alone, or a window's upper end, is therefore no sign that it's stable. In the other limit, if its carbon can also become graphite with no barrier, which may be too easy, the precursor alone first goes on depositing at 650 °C in rev-vdW-DF2. Only bare C atoms and chains become graphite, so any other fragments can jam the face, and delay that by over 100 K. At 350 °C in rev-vdW-DF2, where no growth is given, Pt starts to deposit within 200 more cycles, though perhaps not as the pure film. A functional was run so long at one temperature at most, so growth may start late at others too. Near or below the simulated amounts of Pt*, DFT's layers rebuild the face or react, so their saturation is unsure, and a real face may go on reacting."}, {"member": "Pt(MeCp)(CH3)3", "note": "None up to 923 K in rev-vdW-DF2, r²SCAN+rVV10, optB88-vdW and RPBE. With shared crowding, 723 K. How much of it would form wasn't calculated. Any metal from the precursor by itself grows at this compound face's rates, though it would soon cover the face, so such growth may be false. The precursor's carbon has no sink in the model's main runs, so any that stays shuts the face, and limits the growth by assumption. A lack of deposition by the precursor alone, or a window's upper end, is therefore no sign that it's stable. In the other limit, if its carbon can also become graphite with no barrier, which may be too easy, the precursor alone still stops up to 650 °C in rev-vdW-DF2. Other residues, or fragments that don't reach bare C, can still shut the face, so that is no sign of stability either. At 375 °C in rev-vdW-DF2; 375 °C in optB88-vdW, where no growth is given, Pt starts to deposit within 200 more cycles, though perhaps not as the pure film. A functional was run so long at one temperature at most, so growth may start late at others too. Near or below the simulated amounts of Pt*, DFT's layers rebuild the face or react, so their saturation is unsure, and a real face may go on reacting."}, {"member": "Pt(PF3)4", "note": "None up to 923 K in r²SCAN+rVV10, optB88-vdW and RPBE. With shared crowding, 798 K. At 500 and 575 °C in rev-vdW-DF2 the deposit's ratio of Si to Pt is over an eighth off 1, so some or all of it is another silicide or the metal, though it counts as PtSi. Any metal from the precursor by itself grows at this compound face's rates, though it would soon cover the face, so such growth may be false. Growth counts as self-limited at 550 to 600 °C in rev-vdW-DF2; 500 to 625 °C in r²SCAN+rVV10; 375 to 650 °C in optB88-vdW, though it's unlimited at a lower temperature. Only thresholds tell the two apart, so it may still rise in step with the dose. Near or below the simulated amounts of Pt*, DFT's layers rebuild the face or react, so their saturation is unsure, and a real face may go on reacting."}, {"member": "Pt(acac)2", "note": "None up to 923 K in optB88-vdW and RPBE. With shared crowding, none. The cycles already deposit from 723 K in optB88-vdW (solid SiO2), and only the favouring of that solid keeps this from counting. How much of it would form wasn't calculated. At 550 to 625 °C in rev-vdW-DF2; 625 to 650 °C in r²SCAN+rVV10 the deposit's ratio of Si to Pt is over an eighth off 1, so some or all of it is another silicide or the metal, though it counts as PtSi. The precursor's carbon has no sink in the model's main runs, so any that stays shuts the face, and limits the growth by assumption. A lack of deposition by the precursor alone, or a window's upper end, is therefore no sign that it's stable. In the other limit, if its carbon can also become graphite with no barrier, which may be too easy, the precursor alone still stops up to 650 °C in rev-vdW-DF2. Other residues, or fragments that don't reach bare C, can still shut the face, so that is no sign of stability either. At 300 °C in rev-vdW-DF2, where no growth is given, Pt starts to deposit within 200 more cycles, though perhaps not as the pure film. A functional was run so long at one temperature at most, so growth may start late at others too. Near or below the simulated amounts of Pt* and O*, DFT's layers rebuild the face or react, so their saturation is unsure, and a real face may go on reacting.", "rev-vdW-DF2": 823.0, "r²SCAN+rVV10": 898.0}, {"member": "PtCl2(CO)2", "note": "None up to 923 K in rev-vdW-DF2, r²SCAN+rVV10, optB88-vdW and RPBE. Any metal from the precursor by itself grows at this compound face's rates, though it would soon cover the face, so such growth may be false. The precursor's carbon has no sink in the model's main runs, so any that stays shuts the face, and limits the growth by assumption. A lack of deposition by the precursor alone, or a window's upper end, is therefore no sign that it's stable. In the other limit, if its carbon can also become graphite with no barrier, which may be too easy, the precursor alone first goes on depositing at 450 °C in rev-vdW-DF2. Only bare C atoms and chains become graphite, so any other fragments can jam the face, and delay that by over 100 K. Near or below the simulated amounts of Pt*, DFT's layers rebuild the face or react, so their saturation is unsure, and a real face may go on reacting."}, {"member": "PtF6", "note": "None up to 923 K in rev-vdW-DF2, r²SCAN+rVV10, optB88-vdW and RPBE. PtF4 or PtF5 leaves as fast as its vapour pressure in the model allows at 50 to 75 °C in rev-vdW-DF2; 150 to 225 °C in r²SCAN+rVV10; 100 to 150 °C in optB88-vdW. That rate is an upper bound, and the pressure can be several powers of ten off, so any etching, onset or end of growth there is unsure. Near or below the simulated amounts of Pt* and F*, DFT's layers rebuild the face or react, so their saturation is unsure, and a real face may go on reacting."}]}, {"quantity": "the lowest temperature at which the precursor by itself goes on depositing its metal, or a carbide, nitride, oxide or phosphide of it, in K", "methods_and_checks": ["Our own mean-field simulations of thermal ALD on one face of the film, every 25 °C from 50 to 650 °C, with rate constants from plane-wave DFT: rev-vdW-DF2's structures and vibrations, and each functional's single points. Doses are 10 Pa of the precursor for 2 s and 100 Pa of each co-reactant for 10 s. optB88-vdW is close kin to rev-vdW-DF2, and RPBE has no dispersion, which can give a molecule a false barrier to landing. The model has only the film's own surface and buries free carbon only where a quantity says so, so it can miss the decomposition that ends a real window. It assumes that by-products never return, so that an uphill cycle can run, that a dose of Si or B limits itself, and that just one layer of a compound film can react in a cycle, and mixes freely. It also assumes that H and a co-reactant's own species don't crowd the precursor's, though in DFT's layers they do. Many windows rest on that, so a note gives rev-vdW-DF2's value with shared crowding where it differs. Each cycle has its own list of steps, whose choice can change a carbon-bearing precursor's growth hundreds of times, and decide whether there is any. A full layer can jam, since a step's products need their whole size in it, which can give a false lack of growth. Growth can be very sensitive to those sizes: making one residue 7% smaller cut one cycle's a hundredfold, and giving fragments that differ only in H their own sizes, in place of one, moved some onsets by over 200 K, in several functionals alike. Growth counts as the film's where it's near its composition, the precursor doesn't go on depositing with its residues, and no one foreign solid stays favoured, with over one atom a nm² of its foreign elements on the face, through all the doses (in unlimited growth, the precursor's) of the last cycle, or of most of the last ones where they swing. One usually is after some dose, so a real film may be impure. Growth doesn't count as self-limited where a longer dose of the precursor, or of a co-reactant with Al or Zn, was found to raise the deposit steeply, to several layers. All four functionals put every checked deposition from a halide, a carbonyl or RuO4 too far uphill, by about half of its enthalpy's mean size, so a lack of growth, or etching, may be false even where they agree. This model missed our pass mark against published processes (70% of each outcome right, and temperatures within 50 K, better than guessing their median and 75% in order). So did an earlier version, whose cases guided its changes. It ran at its own doses, on flat faces, and is fitted to no case, but wasn't built blind to any. Growth counted, self-limited or not, at any temperature that the paper tried, unless one foreign solid stayed favoured. The figures are rev-vdW-DF2's. Its new cases are too few for a pass. Of 6 processes that grew the metal, it grew it in 3, but all of those are just old cases with one more dose. In 6 that grew an oxide or a nitride, it grew no metal, but nothing else either. For 7 precursors, its temperatures of decomposition were a mean 219 K from the published ones (42% of the absolute temperature; +162 K with its sign), or 120 K (23%; +40 K) if their carbon can become graphite, against 85 K for guessing their median. Many of the published ones are only upper bounds, and one is disputed. On the old cases, which are no test of the changes, it grew the metal in 19 of the 24 that did (RPBE in 4, and rev-vdW-DF2 in 2 if every adsorbate crowds every other), and wrongly in 3 of the 11 that didn't. It was off by 78 K (16%; +58 K) in 18 lowest reported temperatures of growth, against 47 K for guessing, and by 267 K (50%; +255 K) in 8 of decomposition, or 126 K (24%; +37 K) with graphite, against 86 K. Temperatures outside 50 to 650 °C count as those ends, and without graphite 9 of the 15 precursors didn't decompose below 650 °C. Most of the processes that grew the metal burn the ligands of Ru, Rh or Ir, and none confirms the model's growth from a chloride, or of a silicide or an aluminide. The model also missed our pass mark on published processes for Co, Cu, Ni, Pt, W and four nitrides, with no silicide or aluminide among them. They were listed beforehand, but the model was then changed after runs on closely related cycles, and a few weren't calculated. In rev-vdW-DF2 it grew the metal in 13 of 15 that did (7 if every adsorbate crowds every other, and 4 in RPBE), though two of those were only a Cu precursor's own decomposition. The count stayed at 13 until more of nitrogen's steps were added, which made it 14, but that came after these results had been seen, so the gain is no test. It grew the metal in just 2 of 12 more that had been set aside as poorer tests. It grew a conducting nitride in 2 of 10 that did, and only from 450 °C. Of 28 that gave an oxide, another nitride or nothing, it wrongly grew the conductor in 11 (4 with that crowding), and nothing in 14. With O₂ or O₃ as the only co-reactant, all 12 processes of Co, Cu, Ni and W really gave oxides, but it gave the metal in 7. It was off by a mean 122 K (23% of the absolute temperature; +89 K with its sign) in 11 lowest reported temperatures of growth, most of all on the nitrides, against 79 K for guessing their median. In 11 temperatures of decomposition, many only bounds and none on Cu or Ni, it was off by 264 K (51%; +264 K), or 135 K (26%; +84 K) with graphite, against 66 K. Those figures count as 650 °C the 2 that didn't grow below that, and the 7 that didn't decompose (1 with graphite)."], "members": [{"member": "Pt(CH2CHCH2)2", "note": "With shared crowding, 848 K. Any metal from the precursor by itself grows at this compound face's rates, though it would soon cover the face, so such growth may be false. The precursor's carbon has no sink in the model's main runs, so any that stays shuts the face, and limits the growth by assumption. A lack of deposition by the precursor alone, or a window's upper end, is therefore no sign that it's stable. In the other limit, if its carbon can also become graphite with no barrier, which may be too easy, the precursor alone first goes on depositing at 450 °C in rev-vdW-DF2. Only bare C atoms and chains become graphite, so any other fragments can jam the face, and delay that by over 100 K. Near or below the simulated amounts of Pt*, DFT's layers rebuild the face or react, so their saturation is unsure, and a real face may go on reacting.", "rev-vdW-DF2": 723.0}, {"member": "Pt(CH3)2(CO)2", "note": "Any metal from the precursor by itself grows at this compound face's rates, though it would soon cover the face, so such growth may be false. The precursor's carbon has no sink in the model's main runs, so any that stays shuts the face, and limits the growth by assumption. A lack of deposition by the precursor alone, or a window's upper end, is therefore no sign that it's stable. In the other limit, if its carbon can also become graphite with no barrier, which may be too easy, the precursor alone first goes on depositing at 275 °C in rev-vdW-DF2. Only bare C atoms and chains become graphite, so any other fragments can jam the face, and delay that by over 100 K. Near or below the simulated amounts of Pt*, DFT's layers rebuild the face or react, so their saturation is unsure, and a real face may go on reacting.", "rev-vdW-DF2": 548.0, "r²SCAN+rVV10": 548.0, "optB88-vdW": 548.0, "RPBE": 623.0}, {"member": "Pt(CH3)2(cod)", "note": "No temperature can be given in rev-vdW-DF2 and r²SCAN+rVV10. Any metal from the precursor by itself grows at this compound face's rates, though it would soon cover the face, so such growth may be false. The precursor's carbon has no sink in the model's main runs, so any that stays shuts the face, and limits the growth by assumption. A lack of deposition by the precursor alone, or a window's upper end, is therefore no sign that it's stable. In the other limit, if its carbon can also become graphite with no barrier, which may be too easy, the precursor alone first goes on depositing at 550 °C in rev-vdW-DF2. Only bare C atoms and chains become graphite, so any other fragments can jam the face, and delay that by over 100 K.", "optB88-vdW": 923.0, "RPBE": 873.0}, {"member": "Pt(CH3)3Cp", "note": "No temperature can be given in rev-vdW-DF2, r²SCAN+rVV10, optB88-vdW and RPBE. The precursor's carbon has no sink in the model's main runs, so any that stays shuts the face, and limits the growth by assumption. A lack of deposition by the precursor alone, or a window's upper end, is therefore no sign that it's stable. In the other limit, if its carbon can also become graphite with no barrier, which may be too easy, the precursor alone first goes on depositing at 650 °C in rev-vdW-DF2. Only bare C atoms and chains become graphite, so any other fragments can jam the face, and delay that by over 100 K. Near or below the simulated amounts of Pt*, DFT's layers rebuild the face or react, so their saturation is unsure, and a real face may go on reacting."}, {"member": "Pt(MeCp)(CH3)3", "note": "No temperature can be given in rev-vdW-DF2, r²SCAN+rVV10 and RPBE. Any metal from the precursor by itself grows at this compound face's rates, though it would soon cover the face, so such growth may be false. The precursor's carbon has no sink in the model's main runs, so any that stays shuts the face, and limits the growth by assumption. A lack of deposition by the precursor alone, or a window's upper end, is therefore no sign that it's stable. In the other limit, if its carbon can also become graphite with no barrier, which may be too easy, the precursor alone still stops up to 650 °C in rev-vdW-DF2. Other residues, or fragments that don't reach bare C, can still shut the face, so that is no sign of stability either. Near or below the simulated amounts of Pt*, DFT's layers rebuild the face or react, so their saturation is unsure, and a real face may go on reacting."}, {"member": "Pt(PF3)4", "note": "None up to 923 K in RPBE. With shared crowding, none. Any metal from the precursor by itself grows at this compound face's rates, though it would soon cover the face, so such growth may be false. Near or below the simulated amounts of Pt*, DFT's layers rebuild the face or react, so their saturation is unsure, and a real face may go on reacting.", "rev-vdW-DF2": 523.0, "r²SCAN+rVV10": 598.0, "optB88-vdW": 498.0}, {"member": "Pt(acac)2", "note": "No temperature can be given in rev-vdW-DF2, r²SCAN+rVV10, optB88-vdW and RPBE. The precursor's carbon has no sink in the model's main runs, so any that stays shuts the face, and limits the growth by assumption. A lack of deposition by the precursor alone, or a window's upper end, is therefore no sign that it's stable. In the other limit, if its carbon can also become graphite with no barrier, which may be too easy, the precursor alone still stops up to 650 °C in rev-vdW-DF2. Other residues, or fragments that don't reach bare C, can still shut the face, so that is no sign of stability either. Near or below the simulated amounts of Pt* and O*, DFT's layers rebuild the face or react, so their saturation is unsure, and a real face may go on reacting."}, {"member": "PtCl2(CO)2", "note": "Any metal from the precursor by itself grows at this compound face's rates, though it would soon cover the face, so such growth may be false. The precursor's carbon has no sink in the model's main runs, so any that stays shuts the face, and limits the growth by assumption. A lack of deposition by the precursor alone, or a window's upper end, is therefore no sign that it's stable. In the other limit, if its carbon can also become graphite with no barrier, which may be too easy, the precursor alone first goes on depositing at 450 °C in rev-vdW-DF2. Only bare C atoms and chains become graphite, so any other fragments can jam the face, and delay that by over 100 K. Near or below the simulated amounts of Pt*, DFT's layers rebuild the face or react, so their saturation is unsure, and a real face may go on reacting.", "rev-vdW-DF2": 723.0, "r²SCAN+rVV10": 798.0, "optB88-vdW": 723.0}, {"member": "PtF6", "note": "None up to 923 K in rev-vdW-DF2, r²SCAN+rVV10, optB88-vdW and RPBE. PtF4 or PtF5 leaves as fast as its vapour pressure in the model allows at 50 to 75 °C in rev-vdW-DF2; 175 °C in r²SCAN+rVV10; 125 °C in optB88-vdW. That rate is an upper bound, and the pressure can be several powers of ten off, so any etching, onset or end of growth there is unsure. Near or below the simulated amounts of Pt* and F*, DFT's layers rebuild the face or react, so their saturation is unsure, and a real face may go on reacting."}]}, {"quantity": "the lowest temperature at which one dose of the precursor by itself leaves a C atom a nm² in broken ligands, in K", "methods_and_checks": ["Our own mean-field simulations of thermal ALD on one face of the film, every 25 °C from 50 to 650 °C, with rate constants from plane-wave DFT: rev-vdW-DF2's structures and vibrations, and each functional's single points. Doses are 10 Pa of the precursor for 2 s and 100 Pa of each co-reactant for 10 s. optB88-vdW is close kin to rev-vdW-DF2, and RPBE has no dispersion, which can give a molecule a false barrier to landing. The model has only the film's own surface and buries free carbon only where a quantity says so, so it can miss the decomposition that ends a real window. It assumes that by-products never return, so that an uphill cycle can run, that a dose of Si or B limits itself, and that just one layer of a compound film can react in a cycle, and mixes freely. It also assumes that H and a co-reactant's own species don't crowd the precursor's, though in DFT's layers they do. Many windows rest on that, so a note gives rev-vdW-DF2's value with shared crowding where it differs. Each cycle has its own list of steps, whose choice can change a carbon-bearing precursor's growth hundreds of times, and decide whether there is any. A full layer can jam, since a step's products need their whole size in it, which can give a false lack of growth. Growth can be very sensitive to those sizes: making one residue 7% smaller cut one cycle's a hundredfold, and giving fragments that differ only in H their own sizes, in place of one, moved some onsets by over 200 K, in several functionals alike. Growth counts as the film's where it's near its composition, the precursor doesn't go on depositing with its residues, and no one foreign solid stays favoured, with over one atom a nm² of its foreign elements on the face, through all the doses (in unlimited growth, the precursor's) of the last cycle, or of most of the last ones where they swing. One usually is after some dose, so a real film may be impure. Growth doesn't count as self-limited where a longer dose of the precursor, or of a co-reactant with Al or Zn, was found to raise the deposit steeply, to several layers. All four functionals put every checked deposition from a halide, a carbonyl or RuO4 too far uphill, by about half of its enthalpy's mean size, so a lack of growth, or etching, may be false even where they agree. This model missed our pass mark against published processes (70% of each outcome right, and temperatures within 50 K, better than guessing their median and 75% in order). So did an earlier version, whose cases guided its changes. It ran at its own doses, on flat faces, and is fitted to no case, but wasn't built blind to any. Growth counted, self-limited or not, at any temperature that the paper tried, unless one foreign solid stayed favoured. The figures are rev-vdW-DF2's. Its new cases are too few for a pass. Of 6 processes that grew the metal, it grew it in 3, but all of those are just old cases with one more dose. In 6 that grew an oxide or a nitride, it grew no metal, but nothing else either. For 7 precursors, its temperatures of decomposition were a mean 219 K from the published ones (42% of the absolute temperature; +162 K with its sign), or 120 K (23%; +40 K) if their carbon can become graphite, against 85 K for guessing their median. Many of the published ones are only upper bounds, and one is disputed. On the old cases, which are no test of the changes, it grew the metal in 19 of the 24 that did (RPBE in 4, and rev-vdW-DF2 in 2 if every adsorbate crowds every other), and wrongly in 3 of the 11 that didn't. It was off by 78 K (16%; +58 K) in 18 lowest reported temperatures of growth, against 47 K for guessing, and by 267 K (50%; +255 K) in 8 of decomposition, or 126 K (24%; +37 K) with graphite, against 86 K. Temperatures outside 50 to 650 °C count as those ends, and without graphite 9 of the 15 precursors didn't decompose below 650 °C. Most of the processes that grew the metal burn the ligands of Ru, Rh or Ir, and none confirms the model's growth from a chloride, or of a silicide or an aluminide. The model also missed our pass mark on published processes for Co, Cu, Ni, Pt, W and four nitrides, with no silicide or aluminide among them. They were listed beforehand, but the model was then changed after runs on closely related cycles, and a few weren't calculated. In rev-vdW-DF2 it grew the metal in 13 of 15 that did (7 if every adsorbate crowds every other, and 4 in RPBE), though two of those were only a Cu precursor's own decomposition. The count stayed at 13 until more of nitrogen's steps were added, which made it 14, but that came after these results had been seen, so the gain is no test. It grew the metal in just 2 of 12 more that had been set aside as poorer tests. It grew a conducting nitride in 2 of 10 that did, and only from 450 °C. Of 28 that gave an oxide, another nitride or nothing, it wrongly grew the conductor in 11 (4 with that crowding), and nothing in 14. With O₂ or O₃ as the only co-reactant, all 12 processes of Co, Cu, Ni and W really gave oxides, but it gave the metal in 7. It was off by a mean 122 K (23% of the absolute temperature; +89 K with its sign) in 11 lowest reported temperatures of growth, most of all on the nitrides, against 79 K for guessing their median. In 11 temperatures of decomposition, many only bounds and none on Cu or Ni, it was off by 264 K (51%; +264 K), or 135 K (26%; +84 K) with graphite, against 66 K. Those figures count as 650 °C the 2 that didn't grow below that, and the 7 that didn't decompose (1 with graphite)."], "members": [{"member": "Pt(CH2CHCH2)2", "note": "Perhaps lower in rev-vdW-DF2, r²SCAN+rVV10, optB88-vdW and RPBE. With shared crowding, 373 K. Any metal from the precursor by itself grows at this compound face's rates, though it would soon cover the face, so such growth may be false. The precursor's carbon has no sink in the model's main runs, so any that stays shuts the face, and limits the growth by assumption. A lack of deposition by the precursor alone, or a window's upper end, is therefore no sign that it's stable. In the other limit, if its carbon can also become graphite with no barrier, which may be too easy, the precursor alone first goes on depositing at 450 °C in rev-vdW-DF2. Only bare C atoms and chains become graphite, so any other fragments can jam the face, and delay that by over 100 K. Near or below the simulated amounts of Pt*, DFT's layers rebuild the face or react, so their saturation is unsure, and a real face may go on reacting.", "rev-vdW-DF2": 323.0, "r²SCAN+rVV10": 323.0, "optB88-vdW": 323.0, "RPBE": 323.0}, {"member": "Pt(CH3)2(CO)2", "note": "None up to 923 K in rev-vdW-DF2, r²SCAN+rVV10, optB88-vdW and RPBE. Any metal from the precursor by itself grows at this compound face's rates, though it would soon cover the face, so such growth may be false. The precursor's carbon has no sink in the model's main runs, so any that stays shuts the face, and limits the growth by assumption. A lack of deposition by the precursor alone, or a window's upper end, is therefore no sign that it's stable. In the other limit, if its carbon can also become graphite with no barrier, which may be too easy, the precursor alone first goes on depositing at 275 °C in rev-vdW-DF2. Only bare C atoms and chains become graphite, so any other fragments can jam the face, and delay that by over 100 K. Near or below the simulated amounts of Pt*, DFT's layers rebuild the face or react, so their saturation is unsure, and a real face may go on reacting."}, {"member": "Pt(CH3)2(cod)", "note": "Any metal from the precursor by itself grows at this compound face's rates, though it would soon cover the face, so such growth may be false. The precursor's carbon has no sink in the model's main runs, so any that stays shuts the face, and limits the growth by assumption. A lack of deposition by the precursor alone, or a window's upper end, is therefore no sign that it's stable. In the other limit, if its carbon can also become graphite with no barrier, which may be too easy, the precursor alone first goes on depositing at 550 °C in rev-vdW-DF2. Only bare C atoms and chains become graphite, so any other fragments can jam the face, and delay that by over 100 K.", "rev-vdW-DF2": 348.0, "r²SCAN+rVV10": 398.0, "optB88-vdW": 348.0, "RPBE": 548.0}, {"member": "Pt(CH3)3Cp", "note": "None up to 923 K in RPBE. Perhaps lower in optB88-vdW. With shared crowding, 448 K. The precursor's carbon has no sink in the model's main runs, so any that stays shuts the face, and limits the growth by assumption. A lack of deposition by the precursor alone, or a window's upper end, is therefore no sign that it's stable. In the other limit, if its carbon can also become graphite with no barrier, which may be too easy, the precursor alone first goes on depositing at 650 °C in rev-vdW-DF2. Only bare C atoms and chains become graphite, so any other fragments can jam the face, and delay that by over 100 K. Near or below the simulated amounts of Pt*, DFT's layers rebuild the face or react, so their saturation is unsure, and a real face may go on reacting.", "rev-vdW-DF2": 398.0, "r²SCAN+rVV10": 348.0, "optB88-vdW": 323.0}, {"member": "Pt(MeCp)(CH3)3", "note": "None up to 923 K in RPBE. Perhaps lower in rev-vdW-DF2, r²SCAN+rVV10 and optB88-vdW. With shared crowding, 348 K. Any metal from the precursor by itself grows at this compound face's rates, though it would soon cover the face, so such growth may be false. The precursor's carbon has no sink in the model's main runs, so any that stays shuts the face, and limits the growth by assumption. A lack of deposition by the precursor alone, or a window's upper end, is therefore no sign that it's stable. In the other limit, if its carbon can also become graphite with no barrier, which may be too easy, the precursor alone still stops up to 650 °C in rev-vdW-DF2. Other residues, or fragments that don't reach bare C, can still shut the face, so that is no sign of stability either. Near or below the simulated amounts of Pt*, DFT's layers rebuild the face or react, so their saturation is unsure, and a real face may go on reacting.", "rev-vdW-DF2": 323.0, "r²SCAN+rVV10": 323.0, "optB88-vdW": 323.0}, {"member": "Pt(acac)2", "note": "None up to 923 K in RPBE. Perhaps lower in rev-vdW-DF2, r²SCAN+rVV10 and optB88-vdW. The precursor's carbon has no sink in the model's main runs, so any that stays shuts the face, and limits the growth by assumption. A lack of deposition by the precursor alone, or a window's upper end, is therefore no sign that it's stable. In the other limit, if its carbon can also become graphite with no barrier, which may be too easy, the precursor alone still stops up to 650 °C in rev-vdW-DF2. Other residues, or fragments that don't reach bare C, can still shut the face, so that is no sign of stability either. Near or below the simulated amounts of Pt* and O*, DFT's layers rebuild the face or react, so their saturation is unsure, and a real face may go on reacting.", "rev-vdW-DF2": 323.0, "r²SCAN+rVV10": 323.0, "optB88-vdW": 323.0}, {"member": "PtCl2(CO)2", "note": "None up to 923 K in rev-vdW-DF2, r²SCAN+rVV10, optB88-vdW and RPBE. Any metal from the precursor by itself grows at this compound face's rates, though it would soon cover the face, so such growth may be false. The precursor's carbon has no sink in the model's main runs, so any that stays shuts the face, and limits the growth by assumption. A lack of deposition by the precursor alone, or a window's upper end, is therefore no sign that it's stable. In the other limit, if its carbon can also become graphite with no barrier, which may be too easy, the precursor alone first goes on depositing at 450 °C in rev-vdW-DF2. Only bare C atoms and chains become graphite, so any other fragments can jam the face, and delay that by over 100 K. Near or below the simulated amounts of Pt*, DFT's layers rebuild the face or react, so their saturation is unsure, and a real face may go on reacting."}], "agreement": {"margin": 25.0, "all methods but RPBE": {"on_each_member's_sign": {"agree": 5, "disagree": 0}, "on_each_pair's_order": {"agree": 0, "disagree": 1, "too_close_to_tell": 9}}, "all methods": {"on_each_member's_sign": {"agree": 5, "disagree": 0}, "on_each_pair's_order": {"agree": 0, "disagree": 1, "too_close_to_tell": 9}}, "r²SCAN+rVV10 against rev-vdW-DF2": {"on_each_member's_sign": {"agree": 5, "disagree": 0}, "on_each_pair's_order": {"agree": 0, "disagree": 1, "too_close_to_tell": 9}, "mean_difference": 0.0, "mean_absolute_difference_as_percent_of_the_mean_size": 5.8, "mean_absolute_difference_in_changes_between_members_as_percent_of_their_mean_size": 114.3}, "optB88-vdW against rev-vdW-DF2": {"on_each_member's_sign": {"agree": 5, "disagree": 0}, "on_each_pair's_order": {"agree": 0, "disagree": 0, "too_close_to_tell": 10}, "mean_difference": -15.0, "mean_absolute_difference_as_percent_of_the_mean_size": 4.4, "mean_absolute_difference_in_changes_between_members_as_percent_of_their_mean_size": 85.7}, "RPBE against rev-vdW-DF2": {"on_each_member's_sign": {"agree": 2, "disagree": 0}, "on_each_pair's_order": {"agree": 0, "disagree": 0, "too_close_to_tell": 1}, "mean_difference": 100.0, "mean_absolute_difference_as_percent_of_the_mean_size": 29.8, "mean_absolute_difference_in_changes_between_members_as_percent_of_their_mean_size": null}}}, {"quantity": "the lowest temperature at which the precursor by itself goes on depositing if its carbon can also become graphite with no barrier, in K", "methods_and_checks": ["Our own mean-field simulations of thermal ALD on one face of the film, every 25 °C from 50 to 650 °C, with rate constants from plane-wave DFT: rev-vdW-DF2's structures and vibrations, and each functional's single points. Doses are 10 Pa of the precursor for 2 s and 100 Pa of each co-reactant for 10 s. optB88-vdW is close kin to rev-vdW-DF2, and RPBE has no dispersion, which can give a molecule a false barrier to landing. The model has only the film's own surface and buries free carbon only where a quantity says so, so it can miss the decomposition that ends a real window. It assumes that by-products never return, so that an uphill cycle can run, that a dose of Si or B limits itself, and that just one layer of a compound film can react in a cycle, and mixes freely. It also assumes that H and a co-reactant's own species don't crowd the precursor's, though in DFT's layers they do. Many windows rest on that, so a note gives rev-vdW-DF2's value with shared crowding where it differs. Each cycle has its own list of steps, whose choice can change a carbon-bearing precursor's growth hundreds of times, and decide whether there is any. A full layer can jam, since a step's products need their whole size in it, which can give a false lack of growth. Growth can be very sensitive to those sizes: making one residue 7% smaller cut one cycle's a hundredfold, and giving fragments that differ only in H their own sizes, in place of one, moved some onsets by over 200 K, in several functionals alike. Growth counts as the film's where it's near its composition, the precursor doesn't go on depositing with its residues, and no one foreign solid stays favoured, with over one atom a nm² of its foreign elements on the face, through all the doses (in unlimited growth, the precursor's) of the last cycle, or of most of the last ones where they swing. One usually is after some dose, so a real film may be impure. Growth doesn't count as self-limited where a longer dose of the precursor, or of a co-reactant with Al or Zn, was found to raise the deposit steeply, to several layers. All four functionals put every checked deposition from a halide, a carbonyl or RuO4 too far uphill, by about half of its enthalpy's mean size, so a lack of growth, or etching, may be false even where they agree. This model missed our pass mark against published processes (70% of each outcome right, and temperatures within 50 K, better than guessing their median and 75% in order). So did an earlier version, whose cases guided its changes. It ran at its own doses, on flat faces, and is fitted to no case, but wasn't built blind to any. Growth counted, self-limited or not, at any temperature that the paper tried, unless one foreign solid stayed favoured. The figures are rev-vdW-DF2's. Its new cases are too few for a pass. Of 6 processes that grew the metal, it grew it in 3, but all of those are just old cases with one more dose. In 6 that grew an oxide or a nitride, it grew no metal, but nothing else either. For 7 precursors, its temperatures of decomposition were a mean 219 K from the published ones (42% of the absolute temperature; +162 K with its sign), or 120 K (23%; +40 K) if their carbon can become graphite, against 85 K for guessing their median. Many of the published ones are only upper bounds, and one is disputed. On the old cases, which are no test of the changes, it grew the metal in 19 of the 24 that did (RPBE in 4, and rev-vdW-DF2 in 2 if every adsorbate crowds every other), and wrongly in 3 of the 11 that didn't. It was off by 78 K (16%; +58 K) in 18 lowest reported temperatures of growth, against 47 K for guessing, and by 267 K (50%; +255 K) in 8 of decomposition, or 126 K (24%; +37 K) with graphite, against 86 K. Temperatures outside 50 to 650 °C count as those ends, and without graphite 9 of the 15 precursors didn't decompose below 650 °C. Most of the processes that grew the metal burn the ligands of Ru, Rh or Ir, and none confirms the model's growth from a chloride, or of a silicide or an aluminide. The model also missed our pass mark on published processes for Co, Cu, Ni, Pt, W and four nitrides, with no silicide or aluminide among them. They were listed beforehand, but the model was then changed after runs on closely related cycles, and a few weren't calculated. In rev-vdW-DF2 it grew the metal in 13 of 15 that did (7 if every adsorbate crowds every other, and 4 in RPBE), though two of those were only a Cu precursor's own decomposition. The count stayed at 13 until more of nitrogen's steps were added, which made it 14, but that came after these results had been seen, so the gain is no test. It grew the metal in just 2 of 12 more that had been set aside as poorer tests. It grew a conducting nitride in 2 of 10 that did, and only from 450 °C. Of 28 that gave an oxide, another nitride or nothing, it wrongly grew the conductor in 11 (4 with that crowding), and nothing in 14. With O₂ or O₃ as the only co-reactant, all 12 processes of Co, Cu, Ni and W really gave oxides, but it gave the metal in 7. It was off by a mean 122 K (23% of the absolute temperature; +89 K with its sign) in 11 lowest reported temperatures of growth, most of all on the nitrides, against 79 K for guessing their median. In 11 temperatures of decomposition, many only bounds and none on Cu or Ni, it was off by 264 K (51%; +264 K), or 135 K (26%; +84 K) with graphite, against 66 K. Those figures count as 650 °C the 2 that didn't grow below that, and the 7 that didn't decompose (1 with graphite)."], "members": [{"member": "Pt(CH2CHCH2)2", "note": "With shared crowding, 823 K. Any metal from the precursor by itself grows at this compound face's rates, though it would soon cover the face, so such growth may be false. The precursor's carbon has no sink in the model's main runs, so any that stays shuts the face, and limits the growth by assumption. A lack of deposition by the precursor alone, or a window's upper end, is therefore no sign that it's stable. In the other limit, if its carbon can also become graphite with no barrier, which may be too easy, the precursor alone first goes on depositing at 450 °C in rev-vdW-DF2. Only bare C atoms and chains become graphite, so any other fragments can jam the face, and delay that by over 100 K. Near or below the simulated amounts of Pt*, DFT's layers rebuild the face or react, so their saturation is unsure, and a real face may go on reacting.", "rev-vdW-DF2": 723.0}, {"member": "Pt(CH3)2(CO)2", "note": "Any metal from the precursor by itself grows at this compound face's rates, though it would soon cover the face, so such growth may be false. The precursor's carbon has no sink in the model's main runs, so any that stays shuts the face, and limits the growth by assumption. A lack of deposition by the precursor alone, or a window's upper end, is therefore no sign that it's stable. In the other limit, if its carbon can also become graphite with no barrier, which may be too easy, the precursor alone first goes on depositing at 275 °C in rev-vdW-DF2. Only bare C atoms and chains become graphite, so any other fragments can jam the face, and delay that by over 100 K. Near or below the simulated amounts of Pt*, DFT's layers rebuild the face or react, so their saturation is unsure, and a real face may go on reacting.", "rev-vdW-DF2": 548.0, "r²SCAN+rVV10": 548.0, "optB88-vdW": 548.0, "RPBE": 623.0}, {"member": "Pt(CH3)2(cod)", "note": "With shared crowding, 923 K. Any metal from the precursor by itself grows at this compound face's rates, though it would soon cover the face, so such growth may be false. The precursor's carbon has no sink in the model's main runs, so any that stays shuts the face, and limits the growth by assumption. A lack of deposition by the precursor alone, or a window's upper end, is therefore no sign that it's stable. In the other limit, if its carbon can also become graphite with no barrier, which may be too easy, the precursor alone first goes on depositing at 550 °C in rev-vdW-DF2. Only bare C atoms and chains become graphite, so any other fragments can jam the face, and delay that by over 100 K.", "rev-vdW-DF2": 823.0, "r²SCAN+rVV10": 848.0, "optB88-vdW": 823.0, "RPBE": 873.0}, {"member": "Pt(CH3)3Cp", "note": "No temperature can be given in r²SCAN+rVV10 and RPBE. With shared crowding, none. The precursor's carbon has no sink in the model's main runs, so any that stays shuts the face, and limits the growth by assumption. A lack of deposition by the precursor alone, or a window's upper end, is therefore no sign that it's stable. In the other limit, if its carbon can also become graphite with no barrier, which may be too easy, the precursor alone first goes on depositing at 650 °C in rev-vdW-DF2. Only bare C atoms and chains become graphite, so any other fragments can jam the face, and delay that by over 100 K. Near or below the simulated amounts of Pt*, DFT's layers rebuild the face or react, so their saturation is unsure, and a real face may go on reacting.", "rev-vdW-DF2": 923.0, "optB88-vdW": 923.0}, {"member": "Pt(MeCp)(CH3)3", "note": "No temperature can be given in rev-vdW-DF2, r²SCAN+rVV10 and RPBE. Any metal from the precursor by itself grows at this compound face's rates, though it would soon cover the face, so such growth may be false. The precursor's carbon has no sink in the model's main runs, so any that stays shuts the face, and limits the growth by assumption. A lack of deposition by the precursor alone, or a window's upper end, is therefore no sign that it's stable. In the other limit, if its carbon can also become graphite with no barrier, which may be too easy, the precursor alone still stops up to 650 °C in rev-vdW-DF2. Other residues, or fragments that don't reach bare C, can still shut the face, so that is no sign of stability either. Near or below the simulated amounts of Pt*, DFT's layers rebuild the face or react, so their saturation is unsure, and a real face may go on reacting."}, {"member": "Pt(acac)2", "note": "No temperature can be given in rev-vdW-DF2, r²SCAN+rVV10, optB88-vdW and RPBE. The precursor's carbon has no sink in the model's main runs, so any that stays shuts the face, and limits the growth by assumption. A lack of deposition by the precursor alone, or a window's upper end, is therefore no sign that it's stable. In the other limit, if its carbon can also become graphite with no barrier, which may be too easy, the precursor alone still stops up to 650 °C in rev-vdW-DF2. Other residues, or fragments that don't reach bare C, can still shut the face, so that is no sign of stability either. Near or below the simulated amounts of Pt* and O*, DFT's layers rebuild the face or react, so their saturation is unsure, and a real face may go on reacting."}, {"member": "PtCl2(CO)2", "note": "Any metal from the precursor by itself grows at this compound face's rates, though it would soon cover the face, so such growth may be false. The precursor's carbon has no sink in the model's main runs, so any that stays shuts the face, and limits the growth by assumption. A lack of deposition by the precursor alone, or a window's upper end, is therefore no sign that it's stable. In the other limit, if its carbon can also become graphite with no barrier, which may be too easy, the precursor alone first goes on depositing at 450 °C in rev-vdW-DF2. Only bare C atoms and chains become graphite, so any other fragments can jam the face, and delay that by over 100 K. Near or below the simulated amounts of Pt*, DFT's layers rebuild the face or react, so their saturation is unsure, and a real face may go on reacting.", "rev-vdW-DF2": 723.0, "r²SCAN+rVV10": 798.0, "optB88-vdW": 723.0}]}, {"quantity": "the width of the film's window of self-limited growth up to 400 °C, in K (25 for each temperature in it)", "methods_and_checks": ["Our own mean-field simulations of thermal ALD on one face of the film, every 25 °C from 50 to 650 °C, with rate constants from plane-wave DFT: rev-vdW-DF2's structures and vibrations, and each functional's single points. Doses are 10 Pa of the precursor for 2 s and 100 Pa of each co-reactant for 10 s. optB88-vdW is close kin to rev-vdW-DF2, and RPBE has no dispersion, which can give a molecule a false barrier to landing. The model has only the film's own surface and buries free carbon only where a quantity says so, so it can miss the decomposition that ends a real window. It assumes that by-products never return, so that an uphill cycle can run, that a dose of Si or B limits itself, and that just one layer of a compound film can react in a cycle, and mixes freely. It also assumes that H and a co-reactant's own species don't crowd the precursor's, though in DFT's layers they do. Many windows rest on that, so a note gives rev-vdW-DF2's value with shared crowding where it differs. Each cycle has its own list of steps, whose choice can change a carbon-bearing precursor's growth hundreds of times, and decide whether there is any. A full layer can jam, since a step's products need their whole size in it, which can give a false lack of growth. Growth can be very sensitive to those sizes: making one residue 7% smaller cut one cycle's a hundredfold, and giving fragments that differ only in H their own sizes, in place of one, moved some onsets by over 200 K, in several functionals alike. Growth counts as the film's where it's near its composition, the precursor doesn't go on depositing with its residues, and no one foreign solid stays favoured, with over one atom a nm² of its foreign elements on the face, through all the doses (in unlimited growth, the precursor's) of the last cycle, or of most of the last ones where they swing. One usually is after some dose, so a real film may be impure. Growth doesn't count as self-limited where a longer dose of the precursor, or of a co-reactant with Al or Zn, was found to raise the deposit steeply, to several layers. All four functionals put every checked deposition from a halide, a carbonyl or RuO4 too far uphill, by about half of its enthalpy's mean size, so a lack of growth, or etching, may be false even where they agree. This model missed our pass mark against published processes (70% of each outcome right, and temperatures within 50 K, better than guessing their median and 75% in order). So did an earlier version, whose cases guided its changes. It ran at its own doses, on flat faces, and is fitted to no case, but wasn't built blind to any. Growth counted, self-limited or not, at any temperature that the paper tried, unless one foreign solid stayed favoured. The figures are rev-vdW-DF2's. Its new cases are too few for a pass. Of 6 processes that grew the metal, it grew it in 3, but all of those are just old cases with one more dose. In 6 that grew an oxide or a nitride, it grew no metal, but nothing else either. For 7 precursors, its temperatures of decomposition were a mean 219 K from the published ones (42% of the absolute temperature; +162 K with its sign), or 120 K (23%; +40 K) if their carbon can become graphite, against 85 K for guessing their median. Many of the published ones are only upper bounds, and one is disputed. On the old cases, which are no test of the changes, it grew the metal in 19 of the 24 that did (RPBE in 4, and rev-vdW-DF2 in 2 if every adsorbate crowds every other), and wrongly in 3 of the 11 that didn't. It was off by 78 K (16%; +58 K) in 18 lowest reported temperatures of growth, against 47 K for guessing, and by 267 K (50%; +255 K) in 8 of decomposition, or 126 K (24%; +37 K) with graphite, against 86 K. Temperatures outside 50 to 650 °C count as those ends, and without graphite 9 of the 15 precursors didn't decompose below 650 °C. Most of the processes that grew the metal burn the ligands of Ru, Rh or Ir, and none confirms the model's growth from a chloride, or of a silicide or an aluminide. The model also missed our pass mark on published processes for Co, Cu, Ni, Pt, W and four nitrides, with no silicide or aluminide among them. They were listed beforehand, but the model was then changed after runs on closely related cycles, and a few weren't calculated. In rev-vdW-DF2 it grew the metal in 13 of 15 that did (7 if every adsorbate crowds every other, and 4 in RPBE), though two of those were only a Cu precursor's own decomposition. The count stayed at 13 until more of nitrogen's steps were added, which made it 14, but that came after these results had been seen, so the gain is no test. It grew the metal in just 2 of 12 more that had been set aside as poorer tests. It grew a conducting nitride in 2 of 10 that did, and only from 450 °C. Of 28 that gave an oxide, another nitride or nothing, it wrongly grew the conductor in 11 (4 with that crowding), and nothing in 14. With O₂ or O₃ as the only co-reactant, all 12 processes of Co, Cu, Ni and W really gave oxides, but it gave the metal in 7. It was off by a mean 122 K (23% of the absolute temperature; +89 K with its sign) in 11 lowest reported temperatures of growth, most of all on the nitrides, against 79 K for guessing their median. In 11 temperatures of decomposition, many only bounds and none on Cu or Ni, it was off by 264 K (51%; +264 K), or 135 K (26%; +84 K) with graphite, against 66 K. Those figures count as 650 °C the 2 that didn't grow below that, and the 7 that didn't decompose (1 with graphite)."], "members": [{"member": "Pt(CH2CHCH2)2", "note": "Any metal from the precursor by itself grows at this compound face's rates, though it would soon cover the face, so such growth may be false. The precursor's carbon has no sink in the model's main runs, so any that stays shuts the face, and limits the growth by assumption. A lack of deposition by the precursor alone, or a window's upper end, is therefore no sign that it's stable. In the other limit, if its carbon can also become graphite with no barrier, which may be too easy, the precursor alone first goes on depositing at 450 °C in rev-vdW-DF2. Only bare C atoms and chains become graphite, so any other fragments can jam the face, and delay that by over 100 K. At 175 °C in rev-vdW-DF2; 225 °C in r²SCAN+rVV10, where no growth is given, Pt starts to deposit within 200 more cycles, though perhaps not as the pure film. A functional was run so long at one temperature at most, so growth may start late at others too. Near or below the simulated amounts of Pt*, DFT's layers rebuild the face or react, so their saturation is unsure, and a real face may go on reacting.", "rev-vdW-DF2": 0.0, "r²SCAN+rVV10": 0.0, "optB88-vdW": 0.0, "RPBE": 0.0}, {"member": "Pt(CH3)2(CO)2", "note": "Any metal from the precursor by itself grows at this compound face's rates, though it would soon cover the face, so such growth may be false. The precursor's carbon has no sink in the model's main runs, so any that stays shuts the face, and limits the growth by assumption. A lack of deposition by the precursor alone, or a window's upper end, is therefore no sign that it's stable. In the other limit, if its carbon can also become graphite with no barrier, which may be too easy, the precursor alone first goes on depositing at 275 °C in rev-vdW-DF2. Only bare C atoms and chains become graphite, so any other fragments can jam the face, and delay that by over 100 K. Near or below the simulated amounts of Pt*, DFT's layers rebuild the face or react, so their saturation is unsure, and a real face may go on reacting.", "rev-vdW-DF2": 0.0, "r²SCAN+rVV10": 0.0, "optB88-vdW": 0.0, "RPBE": 0.0}, {"member": "Pt(CH3)2(cod)", "note": "At 600 to 650 °C in rev-vdW-DF2 the deposit's ratio of Si to Pt is over an eighth off 1, so some or all of it is another silicide or the metal, though it counts as PtSi. Any metal from the precursor by itself grows at this compound face's rates, though it would soon cover the face, so such growth may be false. The precursor's carbon has no sink in the model's main runs, so any that stays shuts the face, and limits the growth by assumption. A lack of deposition by the precursor alone, or a window's upper end, is therefore no sign that it's stable. In the other limit, if its carbon can also become graphite with no barrier, which may be too easy, the precursor alone first goes on depositing at 550 °C in rev-vdW-DF2. Only bare C atoms and chains become graphite, so any other fragments can jam the face, and delay that by over 100 K. ", "rev-vdW-DF2": 0.0, "r²SCAN+rVV10": 0.0, "optB88-vdW": 0.0, "RPBE": 0.0}, {"member": "Pt(CH3)3Cp", "note": "The precursor's carbon has no sink in the model's main runs, so any that stays shuts the face, and limits the growth by assumption. A lack of deposition by the precursor alone, or a window's upper end, is therefore no sign that it's stable. In the other limit, if its carbon can also become graphite with no barrier, which may be too easy, the precursor alone first goes on depositing at 650 °C in rev-vdW-DF2. Only bare C atoms and chains become graphite, so any other fragments can jam the face, and delay that by over 100 K. At 350 °C in rev-vdW-DF2, where no growth is given, Pt starts to deposit within 200 more cycles, though perhaps not as the pure film. A functional was run so long at one temperature at most, so growth may start late at others too. Near or below the simulated amounts of Pt*, DFT's layers rebuild the face or react, so their saturation is unsure, and a real face may go on reacting.", "rev-vdW-DF2": 0.0, "r²SCAN+rVV10": 0.0, "optB88-vdW": 0.0, "RPBE": 0.0}, {"member": "Pt(MeCp)(CH3)3", "note": "Any metal from the precursor by itself grows at this compound face's rates, though it would soon cover the face, so such growth may be false. The precursor's carbon has no sink in the model's main runs, so any that stays shuts the face, and limits the growth by assumption. A lack of deposition by the precursor alone, or a window's upper end, is therefore no sign that it's stable. In the other limit, if its carbon can also become graphite with no barrier, which may be too easy, the precursor alone still stops up to 650 °C in rev-vdW-DF2. Other residues, or fragments that don't reach bare C, can still shut the face, so that is no sign of stability either. At 375 °C in rev-vdW-DF2; 375 °C in optB88-vdW, where no growth is given, Pt starts to deposit within 200 more cycles, though perhaps not as the pure film. A functional was run so long at one temperature at most, so growth may start late at others too. Near or below the simulated amounts of Pt*, DFT's layers rebuild the face or react, so their saturation is unsure, and a real face may go on reacting.", "rev-vdW-DF2": 0.0, "r²SCAN+rVV10": 0.0, "optB88-vdW": 0.0, "RPBE": 0.0}, {"member": "Pt(PF3)4", "note": "At 500 and 575 °C in rev-vdW-DF2 the deposit's ratio of Si to Pt is over an eighth off 1, so some or all of it is another silicide or the metal, though it counts as PtSi. Any metal from the precursor by itself grows at this compound face's rates, though it would soon cover the face, so such growth may be false. Growth counts as self-limited at 550 to 600 °C in rev-vdW-DF2; 500 to 625 °C in r²SCAN+rVV10; 375 to 650 °C in optB88-vdW, though it's unlimited at a lower temperature. Only thresholds tell the two apart, so it may still rise in step with the dose. Near or below the simulated amounts of Pt*, DFT's layers rebuild the face or react, so their saturation is unsure, and a real face may go on reacting.", "rev-vdW-DF2": 0.0, "r²SCAN+rVV10": 0.0, "optB88-vdW": 0.0, "RPBE": 0.0}, {"member": "Pt(acac)2", "note": "At 550 to 625 °C in rev-vdW-DF2; 625 to 650 °C in r²SCAN+rVV10 the deposit's ratio of Si to Pt is over an eighth off 1, so some or all of it is another silicide or the metal, though it counts as PtSi. The precursor's carbon has no sink in the model's main runs, so any that stays shuts the face, and limits the growth by assumption. A lack of deposition by the precursor alone, or a window's upper end, is therefore no sign that it's stable. In the other limit, if its carbon can also become graphite with no barrier, which may be too easy, the precursor alone still stops up to 650 °C in rev-vdW-DF2. Other residues, or fragments that don't reach bare C, can still shut the face, so that is no sign of stability either. At 300 °C in rev-vdW-DF2, where no growth is given, Pt starts to deposit within 200 more cycles, though perhaps not as the pure film. A functional was run so long at one temperature at most, so growth may start late at others too. Near or below the simulated amounts of Pt* and O*, DFT's layers rebuild the face or react, so their saturation is unsure, and a real face may go on reacting.", "rev-vdW-DF2": 0.0, "r²SCAN+rVV10": 0.0, "optB88-vdW": 0.0, "RPBE": 0.0}, {"member": "PtCl2(CO)2", "note": "Any metal from the precursor by itself grows at this compound face's rates, though it would soon cover the face, so such growth may be false. The precursor's carbon has no sink in the model's main runs, so any that stays shuts the face, and limits the growth by assumption. A lack of deposition by the precursor alone, or a window's upper end, is therefore no sign that it's stable. In the other limit, if its carbon can also become graphite with no barrier, which may be too easy, the precursor alone first goes on depositing at 450 °C in rev-vdW-DF2. Only bare C atoms and chains become graphite, so any other fragments can jam the face, and delay that by over 100 K. Near or below the simulated amounts of Pt*, DFT's layers rebuild the face or react, so their saturation is unsure, and a real face may go on reacting.", "rev-vdW-DF2": 0.0, "r²SCAN+rVV10": 0.0, "optB88-vdW": 0.0, "RPBE": 0.0}, {"member": "PtF6", "note": "PtF4 or PtF5 leaves as fast as its vapour pressure in the model allows at 50 to 75 °C in rev-vdW-DF2; 150 to 225 °C in r²SCAN+rVV10; 100 to 150 °C in optB88-vdW. That rate is an upper bound, and the pressure can be several powers of ten off, so any etching, onset or end of growth there is unsure. Near or below the simulated amounts of Pt* and F*, DFT's layers rebuild the face or react, so their saturation is unsure, and a real face may go on reacting.", "rev-vdW-DF2": 0.0, "r²SCAN+rVV10": 0.0, "optB88-vdW": 0.0, "RPBE": 0.0}], "agreement": {"margin": 25.0, "all methods but RPBE": {"on_each_member's_sign": {"agree": 0, "disagree": 0, "too_close_to_tell": 9}, "on_each_pair's_order": {"agree": 0, "disagree": 0, "too_close_to_tell": 36}}, "all methods": {"on_each_member's_sign": {"agree": 0, "disagree": 0, "too_close_to_tell": 9}, "on_each_pair's_order": {"agree": 0, "disagree": 0, "too_close_to_tell": 36}}, "r²SCAN+rVV10 against rev-vdW-DF2": {"on_each_member's_sign": {"agree": 0, "disagree": 0, "too_close_to_tell": 9}, "on_each_pair's_order": {"agree": 0, "disagree": 0, "too_close_to_tell": 36}, "mean_difference": 0.0, "mean_absolute_difference_as_percent_of_the_mean_size": null, "mean_absolute_difference_in_changes_between_members_as_percent_of_their_mean_size": null}, "optB88-vdW against rev-vdW-DF2": {"on_each_member's_sign": {"agree": 0, "disagree": 0, "too_close_to_tell": 9}, "on_each_pair's_order": {"agree": 0, "disagree": 0, "too_close_to_tell": 36}, "mean_difference": 0.0, "mean_absolute_difference_as_percent_of_the_mean_size": null, "mean_absolute_difference_in_changes_between_members_as_percent_of_their_mean_size": null}, "RPBE against rev-vdW-DF2": {"on_each_member's_sign": {"agree": 0, "disagree": 0, "too_close_to_tell": 9}, "on_each_pair's_order": {"agree": 0, "disagree": 0, "too_close_to_tell": 36}, "mean_difference": 0.0, "mean_absolute_difference_as_percent_of_the_mean_size": null, "mean_absolute_difference_in_changes_between_members_as_percent_of_their_mean_size": null}}}]}